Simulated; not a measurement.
{"subject": "Diffusion of Zn along the (11-21)[1-100] symmetric tilt boundary of Ru (hcp)", "series": ["Solutes and the host's own atoms diffusing along the (11-21)[1-100] symmetric tilt boundary of Ru (hcp), in which the moving element changes", "Diffusion of Zn along grain boundaries of Ru (hcp), in which the boundary changes", "Diffusion of Zn along the (11-21)[1-100] symmetric tilt boundary of metals, in which the host changes"], "method": "Plane-wave PAW r²SCAN, at a cutoff of 450 eV, with no spin–orbit coupling, zero-point energy, tunnelling or entropy. The periodic cell has 160 sites and one defect, 9.4 Å from its images. Its size is fixed, as are the atoms at its second boundary, 12.9 Å away. The perfect crystal's cell has 96 sites, and meshes that are about as dense. A learned potential proposed the defect's forms and the hops between them, some of several atoms at once, within about 4.5 Å of the boundary. An optimiser of ours then relaxed on r²SCAN's forces the forms that might be lowest, and the forms and saddles of the lowest routes, aiming at 0.03 eV/Å, on 5 k-points and with a Gaussian smearing of 0.25 eV. Those runs had no spin. It passed by those of the host's hops that the potential, corrected by the case's DFT results, put about 0.3 eV or more under their route's top. Hops in which atoms pass from site to site in a ring round the cell were left out. Each relaxed hop was traced from end to end, in steps that move no atom by more than about 1 Å, so a short one may have no points but its ends and its top. No frequencies were calculated. Each energy is a single point on 29 k-points, with a search for lower electronic states, extrapolated from a smearing of 0.15 eV. There the program solves a few k-points and interpolates to the rest, and the search's trials take a coarser mesh. The other methods are such single points on r²SCAN's deciding structures, on 29 k-points, scaled to their own volume of Ru: PBEsol (360 eV, lengths × 0.9954) and RPBE (360 eV, lengths × 1.0116). Lengths, charges and moments are r²SCAN's. A route is a chain of hops that carries Zn on without end, at least partly along the named direction, and its migration barrier is its highest point over that defect's lowest form. A guest and its vacancy or extra atom travel together, within about half the cell's width, so routes on which they part are left out. Each activation energy counts from the lowest state in its own cell, so where the boundary binds the mover it can have a higher one than the crystal and still carry more. An activation energy adds the cost of forming that defect from the lowest state of Zn in the same cell, with the host's atoms taken from or given to the perfect crystal.", "known_errors": "In random cases without a gap, a second search, twice as hard and on another potential, changed the easiest direction's value by 0.03 eV on average (2% of the mean value), and by over 0.1 eV in 4 of 32, and the other direction's by 0.02 eV on average (1% of the mean value), and by over 0.1 eV in 3 of 32. In tests, mostly of metals' grain boundaries, a new search in a cell of about twice the area changed the easiest direction's value by 0.15 eV on average (8% of the mean value), and by over 0.1 eV in 7 of 12, and the other direction's by 0.13 eV on average (6% of the mean value), and by over 0.1 eV in 3 of 11. One ordered boundary or interface at 0 K isn't a real one, which is more disordered and has many routes.", "lab_check": "This sort missed its lab check, of activation energies in metals. Differences between guests in one metal were off by 0.41 eV, or 148% of their measured size. Differences between metals' self-diffusion were off by 0.50 eV, or 54% of their measured size. Most guests' measurements are of the triple product, which includes segregation, and were compared with the route's top over the guest in the perfect crystal. The median of three of our higher-energy boundaries stood for a polycrystal. Each was taken in its easiest direction, though a real polycrystal needs the harder ones too.", "clean_boundary": {"method": "r²SCAN", "crystal": "hcp", "disorientation_deg": 35.21, "energy_J_m2": 0.995, "excess_volume_A": 0.05, "work_of_separation_J_m2": 6.13, "roomiest_hole_radius_A": 1.89, "roomiest_hole_radius_in_the_bulk_A": 1.89, "repeat_in_coincidence_cells": 1, "found_by": "A search of 2,897 trials on interatomic potentials, ranked by the learned PET-MAD, varied the grains' slide, the boundary's number of atoms and its repeat, at the crystal's composition. r²SCAN relaxed the lowest candidates, and this is the lowest of those that ended soundly, or the simplest that ties with it."}, "in_the_perfect_crystal": [{"defect": "Zn on a site", "searched": {"PET-MAD": {"starts": 5, "forms": 1}, "r²SCAN": {"forms": 1}}, "forms": [{"form": "A", "Zn": {"neighbours_A": {"Ru": [2.67, 2.67, 2.67, 2.67, 2.67, 2.67, 2.72, 2.72, 2.72, 2.72, 2.72, 2.73]}, "next_atom_beyond_those_A": 3.78, "Voronoi_volume_A3": 13.8, "from_the_nearest_Ru_site_A": 0.0, "Bader_charge_e": 0.32}, "over_the_lowest_form_eV": {"r²SCAN": 0.0}}], "lowest_form_over_the_lowest_state_of_Zn_here_eV": {"r²SCAN": 0.0, "PBEsol": 0.0, "RPBE": 0.0}}, {"defect": "Zn in place of Ru, with one Ru vacancy", "searched": {"PET-MAD": {"starts": 40, "forms": 10, "paths": 32}, "r²SCAN": {"forms": 8, "paths": 2, "further_tops_looked_at": 4}}, "forms": [{"form": "A", "Zn": {"neighbours_A": {"Ru": [2.63, 2.63, 2.67, 2.67, 2.69, 2.71, 2.71, 2.71, 2.71, 2.75, 2.75]}, "next_atom_beyond_those_A": 3.73, "Voronoi_volume_A3": 15.0, "from_the_nearest_Ru_site_A": 0.06, "Bader_charge_e": 0.3}, "emptiest_Ru_site_before_it_was_emptied": {"neighbours_A": {"Ru": [2.64, 2.64, 2.64, 2.64, 2.64, 2.64, 2.7, 2.7, 2.7, 2.7, 2.7, 2.7]}, "next_atom_beyond_those_A": 3.78, "Voronoi_volume_A3": 13.5}, "nearest_atom_to_that_site_now_A": 2.58, "Zn_to_that_A": 2.58, "over_the_lowest_form_eV": {"r²SCAN": 0.0}}, {"form": "B", "Zn": {"neighbours_A": {"Ru": [2.65, 2.65, 2.65, 2.65, 2.68, 2.68, 2.69, 2.71, 2.74, 2.75, 2.8]}, "next_atom_beyond_those_A": 3.72, "Voronoi_volume_A3": 15.0, "from_the_nearest_Ru_site_A": 0.05, "Bader_charge_e": 0.29}, "emptiest_Ru_site_before_it_was_emptied": {"neighbours_A": {"Ru": [2.64, 2.64, 2.64, 2.64, 2.64, 2.64, 2.7, 2.7, 2.7, 2.7, 2.7, 2.7]}, "next_atom_beyond_those_A": 3.78, "Voronoi_volume_A3": 13.5}, "nearest_atom_to_that_site_now_A": 2.61, "Zn_to_that_A": 2.65, "over_the_lowest_form_eV": {"r²SCAN": 0.06}}], "lowest_form_over_the_lowest_state_of_Zn_here_eV": {"r²SCAN": 2.55, "PBEsol": 2.76, "RPBE": 2.38}, "main_hops": [{"hop": 1, "between_forms": ["A", "A"], "atoms_that_move_A": [["Zn", 2.51]], "Zn_at_the_top": {"neighbours_A": {"Ru": [2.44, 2.44, 2.44, 2.44]}, "next_atom_beyond_those_A": 2.98, "Voronoi_volume_A3": 17.3, "Bader_charge_e": 0.37}, "top_over_its_two_ends_eV": {"r²SCAN": [0.93, 0.93]}, "top_over_the_lowest_form_eV": {"r²SCAN": 0.93}}, {"hop": 2, "between_forms": ["A", "B"], "atoms_that_move_A": [["Ru", 2.63]], "Ru_at_the_top": {"neighbours_A": {"Ru": [2.43, 2.43, 2.46], "Zn": [2.5]}, "next_atom_beyond_those_A": 2.95, "Voronoi_volume_A3": 17.3, "Bader_charge_e": 0.01}, "top_over_its_two_ends_eV": {"r²SCAN": [2.16, 2.1]}, "top_over_the_lowest_form_eV": {"r²SCAN": 2.16}}], "lowest_route_in_any_direction": {"hops_in_a_repeat": 6, "repeat_A": 4.26, "highest_hop": 2, "migration_barrier_eV": {"r²SCAN": 2.16, "PBEsol": 2.23, "RPBE": 2.02}}}, {"defect": "Zn as an interstitial, or on a site beside an interstitial Ru atom", "not_calculated": "The learned potential put this defect's forms, and any routes that it found, over 1 eV above another's."}], "at_the_boundary": [{"defect": "Zn on a site", "searched": {"PET-MAD": {"starts": 23, "forms": 7}, "r²SCAN": {"forms": 5}}, "forms": [{"form": "A", "Zn": {"height_A": 0.69, "neighbours_A": {"Ru": [2.54, 2.56, 2.58, 2.63, 2.68, 2.69, 2.7, 2.7, 2.72, 2.84, 2.94, 3.07]}, "next_atom_beyond_those_A": 3.39, "Voronoi_volume_A3": 13.9, "from_the_nearest_Ru_site_A": 0.07, "Bader_charge_e": 0.3}, "over_the_lowest_form_eV": {"r²SCAN": 0.0}}, {"form": "B", "Zn": {"height_A": 1.34, "neighbours_A": {"Ru": [2.56, 2.57, 2.59, 2.66, 2.67, 2.67, 2.69, 2.71, 2.73, 2.76, 2.95, 3.15]}, "next_atom_beyond_those_A": 3.34, "Voronoi_volume_A3": 14.0, "from_the_nearest_Ru_site_A": 0.04, "Bader_charge_e": 0.31}, "over_the_lowest_form_eV": {"r²SCAN": 0.03}}, {"form": "C", "Zn": {"height_A": 0.0, "neighbours_A": {"Ru": [2.56, 2.56, 2.6, 2.6, 2.64, 2.64, 2.74, 2.74, 2.8, 2.8, 2.92, 2.92]}, "next_atom_beyond_those_A": 3.64, "Voronoi_volume_A3": 13.9, "from_the_nearest_Ru_site_A": 0.01, "Bader_charge_e": 0.29}, "over_the_lowest_form_eV": {"r²SCAN": 0.07}}], "lowest_form_over_the_lowest_state_of_Zn_here_eV": {"r²SCAN": 0.0, "PBEsol": 0.0, "RPBE": 0.0}}, {"defect": "Zn in place of Ru, with one Ru vacancy", "searched": {"PET-MAD": {"starts": 267, "forms": 244, "paths": 766}, "r²SCAN": {"forms": 32, "paths": 9, "further_tops_looked_at": 15}}, "forms": [{"form": "A", "Zn": {"height_A": 0.68, "neighbours_A": {"Ru": [2.56, 2.61, 2.63, 2.63, 2.66, 2.71, 2.77, 2.81, 2.83, 2.97, 2.99]}, "next_atom_beyond_those_A": 3.58, "Voronoi_volume_A3": 15.9, "from_the_nearest_Ru_site_A": 0.31, "Bader_charge_e": 0.31}, "emptiest_Ru_site_before_it_was_emptied": {"height_A": 1.34, "neighbours_A": {"Ru": [2.57, 2.58, 2.58, 2.63, 2.67, 2.67, 2.68, 2.69, 2.69, 2.7, 2.85, 3.11]}, "next_atom_beyond_those_A": 3.41, "Voronoi_volume_A3": 13.7}, "nearest_atom_to_that_site_now_A": 2.29, "Zn_to_that_A": 2.29, "over_the_lowest_form_eV": {"r²SCAN": 0.0}}, {"form": "B", "Zn": {"height_A": 0.68, "neighbours_A": {"Ru": [2.51, 2.56, 2.59, 2.6, 2.66, 2.67, 2.69, 2.7, 2.7, 2.89, 2.98, 3.03]}, "next_atom_beyond_those_A": 3.4, "Voronoi_volume_A3": 13.8, "from_the_nearest_Ru_site_A": 0.08, "Bader_charge_e": 0.3}, "emptiest_Ru_site_before_it_was_emptied": {"height_A": 0.72, "neighbours_A": {"Ru": [2.52, 2.57, 2.61, 2.64, 2.65, 2.65, 2.66, 2.67, 2.7, 2.72, 2.99, 3.11]}, "next_atom_beyond_those_A": 3.41, "Voronoi_volume_A3": 13.7}, "nearest_atom_to_that_site_now_A": 2.33, "Zn_to_that_A": 4.61, "over_the_lowest_form_eV": {"r²SCAN": 0.01}}, {"form": "C", "Zn": {"height_A": 0.69, "neighbours_A": {"Ru": [2.53, 2.58, 2.6, 2.6, 2.68, 2.68, 2.69, 2.7, 2.77, 2.83, 2.97, 3.11]}, "next_atom_beyond_those_A": 3.36, "Voronoi_volume_A3": 14.0, "from_the_nearest_Ru_site_A": 0.06, "Bader_charge_e": 0.33}, "emptiest_Ru_site_before_it_was_emptied": {"height_A": 0.72, "neighbours_A": {"Ru": [2.52, 2.57, 2.61, 2.64, 2.65, 2.65, 2.66, 2.67, 2.7, 2.72, 2.99, 3.11]}, "next_atom_beyond_those_A": 3.41, "Voronoi_volume_A3": 13.7}, "nearest_atom_to_that_site_now_A": 2.35, "Zn_to_that_A": 5.03, "over_the_lowest_form_eV": {"r²SCAN": 0.05}}, {"form": "D", "Zn": {"height_A": 0.02, "neighbours_A": {"Ru": [2.55, 2.58, 2.58, 2.64, 2.67, 2.69, 2.7, 2.74, 2.78, 2.89, 2.94]}, "next_atom_beyond_those_A": 3.54, "Voronoi_volume_A3": 14.8, "from_the_nearest_Ru_site_A": 0.08, "Bader_charge_e": 0.28}, "emptiest_Ru_site_before_it_was_emptied": {"height_A": 0.72, "neighbours_A": {"Ru": [2.52, 2.57, 2.61, 2.64, 2.65, 2.65, 2.66, 2.67, 2.7, 2.72, 2.99, 3.11]}, "next_atom_beyond_those_A": 3.41, "Voronoi_volume_A3": 13.7}, "nearest_atom_to_that_site_now_A": 2.44, "Zn_to_that_A": 2.58, "over_the_lowest_form_eV": {"r²SCAN": 0.12}}, {"form": "E", "Zn": {"height_A": 0.0, "neighbours_A": {"Ru": [2.51, 2.53, 2.57, 2.61, 2.63, 2.64, 2.7, 2.71, 2.76, 2.8, 3.0, 3.01]}, "next_atom_beyond_those_A": 3.62, "Voronoi_volume_A3": 13.7, "from_the_nearest_Ru_site_A": 0.02, "Bader_charge_e": 0.29}, "emptiest_Ru_site_before_it_was_emptied": {"height_A": 0.0, "neighbours_A": {"Ru": [2.58, 2.58, 2.61, 2.61, 2.65, 2.65, 2.71, 2.71, 2.78, 2.78, 2.85, 2.85]}, "next_atom_beyond_those_A": 3.63, "Voronoi_volume_A3": 13.7}, "nearest_atom_to_that_site_now_A": 2.37, "Zn_to_that_A": 4.67, "over_the_lowest_form_eV": {"r²SCAN": 0.17}}, {"form": "F", "Zn": {"height_A": 0.65, "neighbours_A": {"Ru": [2.54, 2.56, 2.63, 2.64, 2.65, 2.68, 2.76, 2.78, 2.8, 2.91, 2.94]}, "next_atom_beyond_those_A": 3.42, "Voronoi_volume_A3": 15.1, "from_the_nearest_Ru_site_A": 0.11, "Bader_charge_e": 0.29}, "emptiest_Ru_site_before_it_was_emptied": {"height_A": 0.0, "neighbours_A": {"Ru": [2.58, 2.58, 2.61, 2.61, 2.65, 2.65, 2.71, 2.71, 2.78, 2.78, 2.85, 2.85]}, "next_atom_beyond_those_A": 3.63, "Voronoi_volume_A3": 13.7}, "nearest_atom_to_that_site_now_A": 2.45, "Zn_to_that_A": 2.59, "over_the_lowest_form_eV": {"r²SCAN": 0.25}}, {"form": "G", "Zn": {"height_A": 0.01, "neighbours_A": {"Ru": [2.56, 2.57, 2.61, 2.61, 2.63, 2.64, 2.73, 2.74, 2.76, 2.78, 2.9, 2.94]}, "next_atom_beyond_those_A": 3.62, "Voronoi_volume_A3": 13.8, "from_the_nearest_Ru_site_A": 0.02, "Bader_charge_e": 0.29}, "emptiest_Ru_site_before_it_was_emptied": {"height_A": 0.72, "neighbours_A": {"Ru": [2.52, 2.57, 2.61, 2.64, 2.65, 2.65, 2.66, 2.67, 2.7, 2.72, 2.99, 3.11]}, "next_atom_beyond_those_A": 3.41, "Voronoi_volume_A3": 13.7}, "nearest_atom_to_that_site_now_A": 2.38, "Zn_to_that_A": 4.04, "over_the_lowest_form_eV": {"r²SCAN": 0.26}}], "lowest_form_over_the_lowest_state_of_Zn_here_eV": {"r²SCAN": 1.77, "PBEsol": 1.95, "RPBE": 1.64}, "main_hops": [{"hop": 1, "between_forms": ["D", "F"], "atoms_that_move_A": [["Zn", 2.52]], "Zn_at_the_top": {"height_A": 0.3, "neighbours_A": {"Ru": [2.37, 2.46, 2.48, 2.5, 2.79, 2.91, 2.99, 3.03]}, "next_atom_beyond_those_A": 3.38, "Voronoi_volume_A3": 17.0, "Bader_charge_e": 0.35}, "top_over_its_two_ends_eV": {"r²SCAN": [0.83, 0.7]}, "top_over_the_lowest_form_eV": {"r²SCAN": 0.95}}, {"hop": 2, "between_forms": ["E", "G"], "atoms_that_move_A": [["Ru", 2.44]], "Ru_at_the_top": {"height_A": 0.27, "neighbours_A": {"Ru": [2.39, 2.47, 2.53, 2.58, 2.75, 2.99, 3.01]}, "next_atom_beyond_those_A": 3.05, "Voronoi_volume_A3": 16.9, "Bader_charge_e": 0.06}, "top_over_its_two_ends_eV": {"r²SCAN": [1.25, 1.16]}, "top_over_the_lowest_form_eV": {"r²SCAN": 1.42}}, {"hop": 3, "between_forms": ["F", "one that isn't listed"], "atoms_that_move_A": [["Ru", 2.39]], "Ru_at_the_top": {"height_A": 0.67, "neighbours_A": {"Ru": [2.49, 2.5, 2.55, 2.8, 2.89, 2.98, 3.02, 3.1], "Zn": [2.66]}, "next_atom_beyond_those_A": 3.21, "Voronoi_volume_A3": 17.3, "Bader_charge_e": 0.05}, "top_over_the_lowest_form_eV": {"r²SCAN": 1.43}}], "lowest_route_along_[1-100]": {"hops_in_a_repeat": 10, "repeat_A": {"[1-100]": 2.34, "[11-2-6]": 4.47}, "highest_hop": 3, "migration_barrier_eV": {"r²SCAN": 1.43, "PBEsol": 1.48, "RPBE": 1.35}}, "lowest_route_along_[11-2-6]": {"hops_in_a_repeat": 10, "repeat_A": {"[1-100]": 2.34, "[11-2-6]": 4.47}, "highest_hop": 3, "migration_barrier_eV": {"r²SCAN": 1.43, "PBEsol": 1.48, "RPBE": 1.35}}}, {"defect": "Zn as an interstitial, or on a site beside an interstitial Ru atom", "not_calculated": "The learned potential put this defect's forms, and any routes that it found, over 1 eV above another's."}], "result": {"in the perfect crystal": {"carried_in_r²SCAN_by": "Zn in place of Ru, with one Ru vacancy", "activation_energy_eV": {"r²SCAN": 4.71, "PBEsol": 4.98, "RPBE": 4.4}}, "along [1-100]": {"carried_in_r²SCAN_by": "Zn in place of Ru, with one Ru vacancy", "activation_energy_eV": {"r²SCAN": 3.19, "PBEsol": 3.43, "RPBE": 2.99}}, "along [11-2-6]": {"carried_in_r²SCAN_by": "Zn in place of Ru, with one Ru vacancy", "activation_energy_eV": {"r²SCAN": 3.19, "PBEsol": 3.43, "RPBE": 2.99}}, "easiest_top_over_the_lowest_state_in_the_perfect_crystal_eV": {"r²SCAN": 2.59, "PBEsol": 2.81, "RPBE": 2.43}, "easiest_direction_less_the_perfect_crystal_eV": {"r²SCAN": -1.52, "PBEsol": -1.55, "RPBE": -1.42}, "with_the_segregation_energy_counted": {"about": "That difference plus the segregation energy is the change in the activation energy of the flux of Zn, while it's dilute and in equilibrium with the perfect crystal. A strongly bound one soon fills its sites, and then gains less.", "easiest_direction_less_the_perfect_crystal_eV": {"r²SCAN": -2.12, "PBEsol": -2.18, "RPBE": -1.97}, "agreement": "The methods agree on the sign. In r²SCAN, PBEsol and RPBE that flux has a lower activation energy along the boundary. They span 0.21 eV, or 10% of the largest."}, "log10_rates": {"about": "The common logarithm of (kT/h) exp(−E/kT), per second, with that activation energy as E. The prefactor is assumed, and entropies and correlation are left out, so it may be off by a few powers of ten.", "at_100_C": {"easiest direction": {"r²SCAN": -30.2, "PBEsol": -33.4, "RPBE": -27.5, "spread": 5.9}, "perfect crystal": {"r²SCAN": -50.7, "PBEsol": -54.4, "RPBE": -46.5, "spread": 7.9}}, "at_400_C": {"easiest direction": {"r²SCAN": -10.7, "PBEsol": -12.5, "RPBE": -9.2, "spread": 3.3}, "perfect crystal": {"r²SCAN": -22.1, "PBEsol": -24.1, "RPBE": -19.8, "spread": 4.3}}}}, "structures": {"of": "Zn in place of Ru, with one Ru vacancy, at the boundary, relaxed in r²SCAN", "cell_A": [[9.3673, 0.0, 0.0], [-4.6836, 8.9433, 0.0], [0.0, 0.0, 25.8807]], "boundary_at_z_A": 12.94, "symbols": "Ru Ru Ru Ru Ru Ru Ru Ru Ru Ru Ru Ru Ru Ru Ru Ru Ru Ru Ru Ru Ru Ru Ru Ru Ru Ru Ru Ru Ru Ru Ru Ru Ru Ru Ru Ru Ru Ru Ru Ru Ru Ru Ru Ru Ru Ru Ru Ru Ru Ru Ru Ru Ru Ru Ru Ru Ru Ru Ru Ru Ru Ru Ru Ru Ru Ru Ru Ru Ru Ru Ru Ru Ru Ru Ru Ru Ru Ru Ru Ru Ru Ru Ru Ru Ru Ru Ru Ru Ru Ru Ru Ru Ru Ru Ru Ru Ru Ru Ru Ru Ru Ru Ru Ru Ru Ru Ru Ru Ru Ru Ru Ru Ru Ru Ru Ru Ru Ru Ru Ru Ru Ru Ru Ru Ru Ru Ru Ru Ru Ru Ru Ru Ru Ru Ru Ru Ru Ru Ru Ru Ru Ru Ru Ru Ru Ru Ru Ru Ru Ru Ru Ru Ru Ru Ru Ru Ru Ru Zn", "lowest_form_A": [[2.34, 2.52, 0.0], [1.03, 0.38, 0.72], [0.16, 2.82, 1.34], [3.35, 0.81, 1.94], [1.33, 0.81, 23.94], [-0.16, 2.82, 24.54], [3.65, 0.38, 25.16], [0.0, 6.99, 0.0], [-1.31, 4.85, 0.72], [-2.18, 7.29, 1.34], [1.01, 5.28, 1.94], [-1.01, 5.28, 23.94], [-2.5, 7.29, 24.54], [1.31, 4.85, 25.16], [7.02, 2.52, 0.0], [5.72, 0.38, 0.72], [4.84, 2.82, 1.34], [8.03, 0.81, 1.94], [6.02, 0.81, 23.94], [4.53, 2.82, 24.54], [8.33, 0.38, 25.16], [4.68, 6.99, 0.0], [3.38, 4.85, 0.72], [2.5, 7.29, 1.34], [5.69, 5.28, 1.94], [3.68, 5.28, 23.94], [2.18, 7.29, 24.54], [5.99, 4.85, 25.16], [2.5, 3.23, 2.61], [0.97, 1.2, 3.25], [0.19, 3.65, 3.89], [3.31, 1.62, 4.55], [2.53, 4.06, 5.2], [0.97, 2.04, 5.84], [2.53, -0.01, 6.48], [3.31, 2.42, 7.12], [0.19, 0.4, 7.76], [0.97, 2.84, 8.41], [2.53, 0.8, 9.08], [-1.37, 3.27, 9.71], [0.16, 1.25, 10.33], [1.03, 3.67, 11.01], [2.51, 1.64, 11.62], [-0.02, 1.99, 12.9], [1.32, 4.09, 13.69], [2.16, 1.64, 14.29], [-1.0, 3.68, 14.89], [-0.16, 1.24, 15.53], [1.37, 3.26, 16.19], [2.15, 0.81, 16.82], [-0.97, 2.86, 17.45], [-0.19, 0.41, 18.12], [1.37, 2.44, 18.76], [2.15, -0.0, 19.4], [-0.97, 2.03, 20.04], [2.15, 4.07, 20.68], [1.37, 1.62, 21.34], [-0.19, 3.65, 21.99], [3.71, 1.2, 22.63], [2.18, 3.23, 23.27], [0.16, 7.7, 2.61], [-1.37, 5.67, 3.25], [-2.15, 8.12, 3.89], [0.96, 6.09, 4.55], [0.18, 8.53, 5.2], [-1.37, 6.5, 5.84], [0.18, 4.47, 6.51], [0.98, 6.9, 7.11], [-2.16, 4.88, 7.76], [-1.36, 7.3, 8.42], [0.2, 5.28, 9.07], [-3.72, 7.75, 9.69], [-2.19, 5.74, 10.34], [-1.31, 8.09, 11.01], [-3.65, 8.6, 12.23], [-2.43, 6.47, 13.0], [-1.04, 8.57, 13.62], [-0.17, 6.12, 14.22], [-3.37, 8.12, 14.89], [-2.53, 5.7, 15.54], [-0.98, 7.74, 16.16], [-0.19, 5.3, 16.79], [-3.32, 7.32, 17.47], [-2.54, 4.88, 18.12], [-0.97, 6.91, 18.76], [-0.19, 4.47, 19.4], [-3.32, 6.51, 20.04], [-0.19, 8.54, 20.69], [-0.97, 6.1, 21.33], [-2.53, 8.12, 21.99], [1.37, 5.67, 22.63], [-0.16, 7.7, 23.27], [7.18, 3.23, 2.61], [5.66, 1.2, 3.25], [4.87, 3.65, 3.89], [7.99, 1.62, 4.54], [7.22, 4.06, 5.2], [5.65, 2.03, 5.84], [7.21, 0.0, 6.48], [8.0, 2.44, 7.14], [4.87, 0.39, 7.76], [5.65, 2.84, 8.41], [7.21, 0.81, 9.06], [3.33, 3.26, 9.71], [4.84, 1.21, 10.33], [5.65, 3.63, 10.97], [7.14, 1.64, 11.7], [3.36, 4.1, 12.21], [4.72, 1.95, 12.9], [6.01, 4.07, 13.6], [6.88, 1.67, 14.3], [3.69, 3.66, 14.85], [4.52, 1.24, 15.53], [6.05, 3.27, 16.18], [6.83, 0.81, 16.82], [3.72, 2.85, 17.47], [4.49, 0.41, 18.11], [6.05, 2.44, 18.76], [6.84, -0.0, 19.4], [3.71, 2.03, 20.04], [6.84, 4.06, 20.68], [6.06, 1.62, 21.34], [4.49, 3.65, 21.99], [8.39, 1.2, 22.63], [6.87, 3.23, 23.27], [4.84, 7.7, 2.61], [3.31, 5.67, 3.25], [2.53, 8.12, 3.89], [5.65, 6.09, 4.54], [4.87, 8.54, 5.19], [3.32, 6.5, 5.83], [4.87, 4.47, 6.47], [5.66, 6.91, 7.11], [2.53, 4.87, 7.76], [3.32, 7.32, 8.4], [4.87, 5.3, 9.07], [0.97, 7.73, 9.72], [2.51, 5.71, 10.32], [3.34, 8.13, 11.0], [4.86, 6.12, 11.58], [1.01, 8.53, 12.18], [2.24, 6.41, 12.89], [3.63, 8.56, 13.64], [4.49, 6.11, 14.22], [1.32, 8.13, 14.87], [2.17, 5.72, 15.54], [3.7, 7.74, 16.16], [4.49, 5.29, 16.8], [1.37, 7.32, 17.46], [2.15, 4.88, 18.12], [3.71, 6.91, 18.76], [4.5, 4.47, 19.4], [1.37, 6.51, 20.04], [4.5, 8.54, 20.68], [3.71, 6.09, 21.33], [2.15, 8.12, 21.99], [6.05, 5.67, 22.63], [4.53, 7.7, 23.27], [-1.1, 4.33, 12.26]], "top_of_the_easiest_route_A": [[2.34, 2.52, 0.0], [1.03, 0.38, 0.72], [0.16, 2.82, 1.34], [3.35, 0.81, 1.94], [1.33, 0.81, 23.94], [-0.16, 2.82, 24.54], [3.65, 0.38, 25.16], [0.0, 6.99, 0.0], [-1.31, 4.85, 0.72], [-2.18, 7.29, 1.34], [1.01, 5.28, 1.94], [-1.01, 5.28, 23.94], [-2.5, 7.29, 24.54], [1.31, 4.85, 25.16], [7.02, 2.52, 0.0], [5.72, 0.38, 0.72], [4.84, 2.82, 1.34], [8.03, 0.81, 1.94], [6.02, 0.81, 23.94], [4.53, 2.82, 24.54], [8.33, 0.38, 25.16], [4.68, 6.99, 0.0], [3.38, 4.85, 0.72], [2.5, 7.29, 1.34], [5.69, 5.28, 1.94], [3.68, 5.28, 23.94], [2.18, 7.29, 24.54], [5.99, 4.85, 25.16], [2.5, 3.22, 2.61], [0.98, 1.19, 3.25], [0.2, 3.63, 3.9], [3.32, 1.6, 4.55], [2.54, 4.03, 5.2], [0.99, 2.0, 5.84], [2.55, -0.04, 6.48], [3.34, 2.4, 7.12], [0.21, 0.36, 7.76], [1.0, 2.79, 8.42], [2.56, 0.75, 9.08], [-1.34, 3.19, 9.68], [0.22, 1.15, 10.36], [1.05, 3.59, 10.97], [2.54, 1.54, 11.66], [0.09, 1.92, 12.88], [1.16, 4.31, 13.68], [2.12, 1.83, 14.32], [-1.04, 3.76, 14.86], [-0.16, 1.31, 15.52], [1.34, 3.36, 16.21], [2.14, 0.87, 16.81], [-1.0, 2.9, 17.44], [-0.22, 0.46, 18.12], [1.35, 2.48, 18.76], [2.14, 0.03, 19.41], [-0.99, 2.07, 20.04], [2.14, 4.09, 20.69], [1.36, 1.65, 21.33], [-0.2, 3.67, 21.99], [3.7, 1.22, 22.63], [2.18, 3.24, 23.27], [0.16, 7.69, 2.61], [-1.36, 5.66, 3.25], [-2.14, 8.11, 3.89], [0.98, 6.07, 4.54], [0.2, 8.51, 5.2], [-1.36, 6.47, 5.85], [0.21, 4.43, 6.48], [1.0, 6.86, 7.12], [-2.13, 4.84, 7.8], [-1.34, 7.28, 8.41], [0.22, 5.23, 9.07], [-3.68, 7.67, 9.72], [-2.13, 5.67, 10.35], [-1.3, 8.03, 11.06], [0.28, 6.03, 11.57], [-3.59, 8.46, 12.3], [-1.17, 8.77, 13.58], [-1.14, 6.26, 13.61], [-3.36, 8.2, 14.88], [-2.6, 5.74, 15.63], [-1.01, 7.76, 16.08], [-0.22, 5.35, 16.82], [-3.35, 7.38, 17.49], [-2.56, 4.92, 18.12], [-1.0, 6.96, 18.75], [-0.21, 4.51, 19.37], [-3.33, 6.54, 20.05], [-0.2, 8.56, 20.68], [-0.98, 6.12, 21.33], [-2.54, 8.14, 21.99], [1.36, 5.68, 22.63], [-0.16, 7.71, 23.27], [7.18, 3.22, 2.61], [5.66, 1.19, 3.25], [4.88, 3.64, 3.89], [8.01, 1.6, 4.54], [7.23, 4.03, 5.2], [5.67, 2.0, 5.84], [7.23, -0.03, 6.48], [8.02, 2.4, 7.14], [4.89, 0.35, 7.76], [5.68, 2.79, 8.41], [7.24, 0.76, 9.06], [3.35, 3.2, 9.74], [4.88, 1.17, 10.34], [5.69, 3.6, 10.96], [7.21, 1.54, 11.67], [3.34, 4.03, 12.26], [4.82, 2.01, 12.87], [6.0, 4.28, 13.58], [6.85, 1.74, 14.32], [3.7, 3.74, 14.87], [4.5, 1.29, 15.52], [6.0, 3.32, 16.19], [6.79, 0.84, 16.79], [3.69, 2.89, 17.46], [4.46, 0.44, 18.09], [6.03, 2.47, 18.76], [6.82, 0.03, 19.4], [3.69, 2.06, 20.03], [6.82, 4.09, 20.69], [6.04, 1.64, 21.33], [4.48, 3.67, 21.98], [8.39, 1.22, 22.63], [6.86, 3.24, 23.27], [4.84, 7.69, 2.61], [3.32, 5.66, 3.25], [2.54, 8.11, 3.89], [5.66, 6.07, 4.55], [4.89, 8.51, 5.2], [3.33, 6.47, 5.84], [4.89, 4.43, 6.48], [5.68, 6.87, 7.12], [2.56, 4.83, 7.77], [3.35, 7.27, 8.41], [4.9, 5.24, 9.05], [1.01, 7.68, 9.7], [2.59, 5.65, 10.35], [3.38, 8.08, 10.99], [4.9, 6.03, 11.66], [1.04, 8.51, 12.27], [2.47, 6.44, 12.88], [3.57, 8.64, 13.62], [4.47, 6.2, 14.32], [1.26, 8.13, 14.84], [2.16, 5.78, 15.55], [3.67, 7.82, 16.18], [4.45, 5.35, 16.82], [1.34, 7.35, 17.46], [2.13, 4.92, 18.13], [3.69, 6.96, 18.77], [4.48, 4.5, 19.41], [1.35, 6.54, 20.04], [4.48, 8.57, 20.69], [3.7, 6.12, 21.34], [2.14, 8.14, 21.99], [6.05, 5.69, 22.63], [4.52, 7.71, 23.27], [-1.25, 4.01, 12.2]]}, "run_times": ["search for forms and paths on the learned potential PET-MAD, 14 runs (95 to 160 atoms): 2 to 3,648 s each on 8 vCPUs (AMD EPYC, Intel Xeon).", "search for forms and paths on the learned potential PET-MAD, 2 runs (159 to 161 atoms): 3,486 to 9,789 s each on 16 vCPUs (AMD EPYC).", "force constants on the learned potential PET-MAD, from which DFT's optimiser starts, 15 runs (159 to 160 atoms): 42 to 265 s each on 8 vCPUs (AMD EPYC, Intel Xeon).", "r²SCAN relaxations of forms, paths and saddles in the DFT code, 16 runs (159 to 160 atoms): 18 to 198 s each on one H100.", "r²SCAN single point, with a search for lower electronic states, in the DFT code, 14 runs (159 to 160 atoms): 57 to 85 s each on one H100.", "PBEsol stresses of the perfect crystal, for its lattice, in the DFT code (2 atoms): 13 s on 16 vCPUs (AMD EPYC).", "PBEsol single point, with a search for lower electronic states, in the DFT code, 6 runs (159 to 160 atoms): 27 to 44 s each on one H100.", "RPBE stresses of the perfect crystal, for its lattice, in the DFT code (2 atoms): 13 s on 16 vCPUs (AMD EPYC).", "RPBE single point, with a search for lower electronic states, in the DFT code, 7 runs (159 to 160 atoms): 29 to 31 s each on one H100.", "PBEsol single point, with a search for lower electronic states, in the DFT code (160 atoms): 29 s on one H200.", "r²SCAN relaxations of forms, paths and saddles in the DFT code, 10 runs (95 to 96 atoms): 195 to 823 s each on 8 vCPUs (AMD EPYC 9755, Intel Xeon).", "r²SCAN single point, with a search for lower electronic states, in the DFT code, 6 runs (95 to 96 atoms): 676 to 1,959 s each on 8 vCPUs (AMD EPYC, AMD EPYC 9755).", "PBEsol single point, with a search for lower electronic states, in the DFT code, 4 runs (95 to 96 atoms): 238 to 548 s each on 8 vCPUs (AMD EPYC, AMD EPYC 9755, Intel Xeon).", "RPBE single point, with a search for lower electronic states, in the DFT code, 4 runs (95 to 96 atoms): 251 to 640 s each on 8 vCPUs (AMD EPYC, AMD EPYC 9755, Intel Xeon)."]}